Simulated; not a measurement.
{"formula": "Sc4BiP2", "space_group": "Cmcm", "property": "orbital make-up of the electronic states", "method": {"name": "r²SCAN, with Löwdin's projections of the states", "program": "our DFT code", "known_error": "In our tests on 61 crystals, our DFT code and VASP agreed within 0.05 eV on a centre and 1 point on a share nine times in ten, but another choice of orbitals often changes a share by 10 to 60% of itself, and typically moves a centre by 0.1 eV, or by 0.3 for an early metal's d and 0.7 for a metal's p."}, "notes": ["Our DFT code projects the states on free atoms' orbitals, made orthogonal by Löwdin's method, and our own script averages over energy, so counts and shares are approximate.", "A shell's centre is the mean energy of the middle 80% of its filled states, over all its element's atoms, and its marks are the means around their 10% and 90% points. Its count includes its share of the bonds, so a formally empty shell has one too.", "Energies are from the Fermi level, and states are counted down to −17 eV. A shell may have gaps between its marks, so its centre is a mean and needn't be a level. Weight in a distant band can pull a mark far out, and the centre too.", "Densities of states are of both spins, and are converged to about 5%, except beside narrow peaks and in dips. Those at the Fermi level are averaged over about 0.1 eV, so beside a steep edge they take in its tail.", "The rest of the states lies in shells that aren't named, such as most elements' outer s, or in no orbital, as between the atoms. Most metals' empty p shells aren't projected on, so their neighbours' counts and shares take in part of that weight.", "The d shell of Sc is wide enough to take in part of the neighbours' states, so its weight in the filled states and at the Fermi level can be too high.", "These states are calculated without spin–orbit coupling, which would split Bi 6p."], "structure": {"cell": {"a": 3.89, "b": 12.374, "c": 12.704}, "sites": [["Sc", "4a", 0, 0, 0], ["Sc", "4c", 0, 0.4275, 0.25], ["Sc", "8f", 0, 0.2601, 0.6153], ["Bi", "4c", 0, 0.1085, 0.25], ["P", "8f", 0, 0.3675, 0.0568]], "relaxed_in": "r²SCAN", "starting_structure": "a guess, made by putting other elements into another crystal's structure, and relaxing or resizing it with learned potentials"}, "values": {"filled_shells": {"Sc 3d": {"electrons_per_atom": 1.9, "centre_eV": -2.21, "lower_mark_eV": null, "upper_mark_eV": -0.3}, "Bi 6s": {"electrons_per_atom": 1.7, "centre_eV": -11.31, "lower_mark_eV": -11.9, "upper_mark_eV": -10.1}, "Bi 6p": {"electrons_per_atom": 4.0, "centre_eV": -2.84, "lower_mark_eV": -4.5, "upper_mark_eV": -1.5}, "P 3p": {"electrons_per_atom": 4.1, "centre_eV": -3.43, "lower_mark_eV": -4.7, "upper_mark_eV": -2.2}}, "states_at_the_fermi_level_per_eV_per_atom": 0.6, "mean_states_per_eV_per_atom_in_ranges_from_the_fermi_level": {"−1.5 to 0 eV": 0.34, "−0.3 to 0 eV": 0.5, "0 to 0.3 eV": 0.66, "0 to 1.5 eV": 0.71}, "shares_at_the_fermi_level_percent": {"Sc 3d": 84, "P 3p": 3, "Bi 6p": 2, "the rest": 10}, "states_at_the_fermi_level_per_eV_per_atom_of_its_element": {"Sc 3d": 0.88, "Bi 6s": 0.004, "Bi 6p": 0.098, "P 3p": 0.063}}, "ground_state": {"method": "r²SCAN", "program": "our DFT code", "energy_above_hull_meV_per_atom": 9, "magnetic_order": "none"}, "notes_on_the_results": {"notes": ["Part of Sc 3d lies far down, among the s bands, which pull its lower mark down to −6.6 eV, so that isn't given as a value.", "Within 1.5 eV of the Fermi level the density of states, per eV and atom and averaged over about 0.1 eV, is highest (1.10) at the upper end of that range. Within 1.5 eV of the Fermi level it is lowest (0.067) at the lower end of that range."]}, "run_times": {"this_property": ["Our DFT code, r²SCAN single point with density of states (14 atoms, 300 k-points, 1,944-point k-mesh for the density of states): 53 s on 16 vCPUs (AMD EPYC)."]}}